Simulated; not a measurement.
{"reaction": "Mo((CH3)3CN)2(N(CH3)2)2 + CH3OH → Mo((CH3)3CN)2(N(CH3)2)(CH3O) + HN(CH3)2", "what": "Protolysis in the gas: the CH3O of CH3OH takes the place of N(CH3)2 on Mo, and that leaves with its H.", "abbreviations": {"(CH3)3CN": "tert-butylimido, bound by N"}, "about": "One reaction of two uncharged molecules in the gas. The first is a precursor for atomic layer or chemical vapour deposition, a fragment of one or the product of its earlier exchanges, and the other a co-reactant, etchant, by-product or radical that it may meet. Such reactions run where doses overlap, and are only analogues of those on a surface. The reaction was listed by rule, so the same pair may react faster in another way, and its molecules may never have been made. Each is taken as a monomer, though some, such as BH3 and many of Al's, dimerise. Formulas show which atoms are joined, and no multiple bonds.", "method": {"program": "PySCF 2.15.1, in Gaussian basis sets with density fitting. Elements beyond Kr have scalar-relativistic core potentials, and lighter ones no relativity.", "search": "The learned potential OrbMol-v2 searched each molecule's shapes, conformers and spins. It sought the path from random guesses with the bonds half made, and by drawing the free molecules together, and followed each saddle down on both sides. Isomers of one complex are taken to interconvert freely.", "structures": "The lowest few forms of each molecule and the lowest path's saddles were relaxed in ωB97X-D3(BJ), in def2-TZVP with def2-SVP on C and H. So were that path's intermediates, and the reactants' complex and the deepest one where the potential binds them by over 34 kJ/mol, in one whole spin. That functional also gave the harmonic vibrations (by finite differences), the dipoles, the Mayer bond orders and the Hirshfeld charges, whose free atoms are spherical, spin-restricted Hartree–Fock ones.", "energies": "Single points on those structures in def2-TZVPD, with no counterpoise correction. ωB97M-V is the main method, and each molecule has the spin that is lowest in it. Open shells are unrestricted, and so is a singlet saddle, pair's complex or molecule with a partly filled d shell, where ωB97X-D3(BJ) finds that lower. Those states were tested for stability only in that functional, from which the others start. The d⁰ molecules of Cr, Ru and Os were tested too, unless a doubt says otherwise, but are taken as open shells only where all four functionals prefer that by 8 kJ/mol or more, since exact exchange favours it. Other singlet molecules are restricted and untested. r²SCAN has no exact exchange, and usually puts barriers too low. Spin–orbit coupling is left out, but for the levels of free O, OH and halogen atoms, which are from separate first-order PBE0 runs in our DFT code.", "thermal_terms": "Ideal gases at 1 bar, of rigid rotors with unscaled harmonic vibrations, each in one conformer. The entropy of modes under about 100 cm⁻¹ is damped by Grimme's formula. All the methods share these terms.", "rates": "Transition-state theory from the free reactants over each saddle, with Eckart's tunnelling. That is in series with their meeting, as hard spheres 5 Å across, and with the products' parting, by detailed balance with such a meeting (or for a single product, with its falling apart at kT/h). They're forward rates, in the limit of high pressure, with any complex in a steady state. An error of 10 kJ/mol changes one eightfold at 300 °C. The shared entropies' error can be tenfold too, and isn't in the spread."}, "known_errors": ["Against measurements on small molecules, ωB97M-V missed three of our five marks. Its reaction enthalpies are off by 7 kJ/mol on average (8%) in 27 cases with no transition metal, which passed, and by 20 (24%) in 14 with one, which missed. Its 16 rates of abstraction are off threefold on average, which passed. Its 12 other rates are off twentyfold, and their changes between like cases by 106%, which missed. The worst are its only two of transition metals: Ti(NMe2)4 with NH3 is ten million times too slow, for no known reason, and Fe(CO)4 with H2, which changes spin, 20,000 times too fast. Its 20 activation energies are off by 7 kJ/mol (42%), which missed. In that order CCSD(T), which lacks that Ti case, is off by 6%, 16%, elevenfold, eightfold and 21%. Four more cases have no calculated rate. Nearly all the rates are of silanes and germanes, and none is of Mo, W, Ru, Rh or Ir, nor of an exchange between centres, a silylation, an addition to an oxo or a transfer of O.", "In 47 random cases with a rate, most of them small, a separate search from other random starts gave one over ten times higher in 1 (2%), by 300,000 times, and over ten times lower in 2.", "DFT refines only the potential's lowest saddle for a stage, unless that fails. "], "molecules": {"Mo((CH3)3CN)2(N(CH3)2)2": {"spin": "singlet", "reacting_bonds": ["Mo–N 1.96 Å, order 0.81"], "charges_e": ["Mo +0.76"], "dipole_D": 0.44, "symmetry_number": 2}, "CH3OH": {"spin": "singlet", "reacting_bonds": ["H–O 0.96 Å, order 0.98"], "dipole_D": 1.78, "symmetry_number": 1}, "Mo((CH3)3CN)2(N(CH3)2)(CH3O)": {"spin": "singlet", "reacting_bonds": ["Mo–O 1.91 Å, order 0.84"], "charges_e": ["Mo +0.79"], "dipole_D": 1.95, "symmetry_number": 1}, "HN(CH3)2": {"spin": "singlet", "reacting_bonds": ["H–N 1.01 Å, order 0.98"], "dipole_D": 1.07, "symmetry_number": 1}}, "reaction_enthalpy_at_298_K_kJ_mol": {"ωB97M-V": -26.0, "PW6B95-D3(BJ)": -25.6, "PBE0-D3(BJ)": -22.7, "r²SCAN-D4": -29.9, "range": "7.2 kJ/mol, 28% of their mean size", "signs": "agree"}, "of_which_zero_point_kJ_mol": 3.8, "reaction_entropy_at_298_K_J_mol_K": 4.7, "ωB97M-V_reaction_free_energy_at_1_bar_kJ_mol": {"100 °C": -27.9, "200 °C": -28.4, "300 °C": -28.9, "400 °C": -29.4}, "paths": [{"whole_spin": "singlet", "tries": 224, "path": "The lowest found. A lower one may exist.", "stages": [{"saddle_between": "the reactants' complex and the products' complex, by descents on the potential, whose saddle is like this one", "imaginary_mode_cm-1": "647i", "enthalpy_over_the_free_reactants_at_298_K_kJ_mol": {"ωB97M-V": 0.2, "PW6B95-D3(BJ)": 5.8, "PBE0-D3(BJ)": 0.6, "r²SCAN-D4": -4.8, "range": "10.6 kJ/mol, of values near zero", "signs": "differ"}, "of_which_zero_point_kJ_mol": -0.5, "entropy_at_298_K_J_mol_K": -199.3, "parting": ["Mo–N 2.16 Å, order 0.64", "H–O 1.13 Å, order 0.62"], "forming": ["Mo–O 2.31 Å, order 0.41", "H–N 1.36 Å, order 0.34"], "charge_on_the_first_reactants_atoms_e": 0.08, "structure_Å": "Mo 0.00 0.00 0.00; C -0.19 2.97 -2.44; H 0.24 2.28 -3.18; H 0.61 3.27 -1.74; H -0.55 3.87 -2.96; C -1.34 2.30 -1.67; C -1.94 3.26 -0.64; H -2.38 4.15 -1.14; H -2.73 2.76 -0.06; H -1.17 3.60 0.06; C -2.43 1.84 -2.66; H -3.25 1.34 -2.13; H -2.01 1.12 -3.38; H -2.84 2.69 -3.22; N -0.82 1.15 -0.98; C 1.92 3.08 0.97; H 1.05 3.45 0.42; H 2.36 3.91 1.55; H 2.67 2.73 0.24; C 1.51 1.93 1.91; C 2.73 1.42 2.69; H 2.44 0.58 3.34; H 3.15 2.22 3.32; H 3.51 1.07 2.00; C 0.41 2.38 2.87; H 0.11 1.56 3.53; H 0.75 3.23 3.48; H -0.48 2.70 2.30; N 1.00 0.82 1.13; C -2.91 -0.27 0.88; H -3.62 -1.10 1.10; H -3.10 0.08 -0.14; H -3.14 0.55 1.58; N -1.54 -0.73 1.01; C -1.30 -1.30 2.33; H -0.26 -1.66 2.41; H -1.47 -0.56 3.13; H -1.97 -2.16 2.52; C 2.60 0.02 -1.71; H 3.27 -0.51 -2.41; H 2.42 1.04 -2.11; H 3.12 0.12 -0.75; N 1.36 -0.71 -1.52; C 0.70 -1.00 -2.79; H 0.45 -0.07 -3.34; H -0.25 -1.54 -2.61; H 1.33 -1.62 -3.44; C 0.04 -3.34 0.07; H -1.02 -3.18 0.35; H 0.44 -4.16 0.68; H 0.07 -3.65 -0.99; O 0.79 -2.16 0.27; H 1.30 -1.76 -0.65"}], "lowest_complexes_found": [{"what": "the products' complex", "enthalpy_over_the_free_reactants_at_298_K_kJ_mol": {"ωB97M-V": -65.4, "PW6B95-D3(BJ)": -62.2, "PBE0-D3(BJ)": -57.5, "r²SCAN-D4": -64.7, "range": "7.9 kJ/mol, 13% of their mean size", "signs": "agree"}, "entropy_at_298_K_J_mol_K": -188.4, "parting": ["Mo–N 2.48 Å, order 0.33", "H–O 3.54 Å, order 0.00"], "forming": ["Mo–O 1.95 Å, order 0.78", "H–N 1.01 Å, order 0.94"], "charge_on_the_first_reactants_atoms_e": 0.14}, {"what": "the reactants' complex", "enthalpy_over_the_free_reactants_at_298_K_kJ_mol": {"ωB97M-V": -28.9, "PW6B95-D3(BJ)": -25.8, "PBE0-D3(BJ)": -29.2, "r²SCAN-D4": -29.2, "range": "3.4 kJ/mol, 12% of their mean size", "signs": "agree"}, "entropy_at_298_K_J_mol_K": -162.9, "parting": ["Mo–N 1.98 Å, order 0.71", "H–O 0.98 Å, order 0.89"], "forming": ["Mo–O 3.70 Å, order 0.06", "H–N 2.00 Å, order 0.03"], "charge_on_the_first_reactants_atoms_e": 0.05}]}], "rates": {"°C": [100, 200, 300, 400], "log10_rate_constant_cm3_per_molecule_and_s": {"ωB97M-V": [-16.7, -16.5, -16.4, -16.2], "PW6B95-D3(BJ)": [-17.5, -17.1, -16.9, -16.6], "PBE0-D3(BJ)": [-16.8, -16.6, -16.4, -16.2], "r²SCAN-D4": [-16.1, -16.0, -16.0, -15.9], "range": [1.4, 1.1, 0.9, 0.7]}, "ωB97M-V_log10_chance_per_collision": [-7.3, -7.2, -7.1, -6.9], "ωB97M-V_limited_at_300_°C_by": "a saddle", "ωB97M-V_tunnelling_factor_at_the_highest_saddle": [1.3, 1.2, 1.1, 1.1]}, "run_times": ["search over shapes, conformers and spins, with the learned potential OrbMol-v2, 2 runs (43 to 47 atoms): 277 to 395 s each on 16 vCPUs (AMD EPYC).", "ωB97X-D3(BJ) relaxations and vibrations, and single points in four functionals, in PySCF, 2 runs (43 to 47 atoms): 8,057 to 9,578 s each on 32 vCPUs (AMD EPYC, Intel Xeon).", "search over shapes, conformers and spins, with the learned potential OrbMol-v2, 2 runs (6 to 10 atoms): 12 to 25 s each on 4 vCPUs (AMD EPYC).", "ωB97X-D3(BJ) relaxations and vibrations, and single points in four functionals, in PySCF, 2 runs (6 to 10 atoms): 31 to 95 s each on 4 vCPUs (AMD EPYC).", "search for a reaction's path, with the learned potential OrbMol-v2 (53 atoms): 5,501 s on 16 vCPUs (AMD EPYC).", "ωB97X-D3(BJ) saddle search and vibrations, and single points in four functionals, in PySCF (53 atoms): 19,698 s on 32 vCPUs (AMD EPYC).", "ωB97X-D3(BJ) relaxation of a complex, its vibrations, and single points in four functionals, in PySCF, 2 runs (53 atoms): 25,480 to 27,066 s each on 32 vCPUs (AMD EPYC).", "search for a reaction's path, with the learned potential OrbMol-v2 (53 atoms): 4,136 s on 32 vCPUs (AMD EPYC)."]}